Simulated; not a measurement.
{"material": "Pnma Ca₂SiO₄(100) on R-3m RbTbSe₂(10-11)", "family": "junctions of semiconductors and insulators", "design": {"substrate": "RbTbSe2", "film": "Ca2SiO4", "fit": 1}, "method": "One abrupt interface between two stoichiometric slabs in vacuum, at 0 K, with the film strained to the substrate. Indices are on the axes of each space group's standard setting. Each crystal was relaxed beforehand in r²SCAN+rVV10 in VASP. The learned potential PET-MAD ranked its faces and endings, and with D3 chose the arrangement, and but for magnetic metals and some other magnets set the film's thinning and inner displacements and each slab's far face, which DFT holds as they are. r²SCAN+rVV10 in our DFT code (PAW, 480 eV, dipole correction) relaxed up to 6 Å on each side of the interface, and the same atoms of each slab alone, for up to three pairs of endings. The values are those of the pair with the highest work of separation less the cost of its two cuts, which is the potential's less what the bare slabs gain in DFT. Band edges are those of the unstrained bulk crystals in HSE06, plus any spin–orbit shift from r²SCAN in VASP, lined up by the atoms' potentials in each slab's middle, and followed to the interface along any field there.", "check_against_measurements": {"summary": "The valence offsets were compared with published measurements on 103 pairs, whatever face was measured, and the conduction offsets on 40, many of them derived from measured gaps. They were 0.91 and 0.93 eV off (root mean square). Half of the valence offsets were within 0.38 eV, but 19 missed by over 1 eV, and the worst by 3.9 eV. Sorted afterwards, those with a face that is said to be made neutral by a partly filled plane, or with a warning of a field, did no better than predicting no change, and those with a gap of over 6 eV were about 1.2 eV off. The work and the dipole are unchecked. About a fifth of the library was added after this comparison: most of its magnets, ordered alloys and semimetals, every crystal of over 24 atoms, and those with Pr, Nd or a noble gas.", "properties": {"valence offset": {"bar": "missed, with a mean error in a change of 0.92 eV, against a bar of 0.35 and 1.76 for predicting no change", "least_change_taken_as_resolved": "0.95 eV"}, "conduction offset": {"bar": "missed, with a mean error in a change of 0.70 eV, against a bar of 0.35 and 1.42 for predicting no change", "least_change_taken_as_resolved": "0.95 eV"}}}, "known_limit": "Where our DFT code holds a lanthanide's 4f shell in the core, it uses pslibrary's PAW files with an added f projector. That projector was set by agreement with VASP, so a repeat in VASP isn't wholly independent.", "warnings": ["RbTbSe₂'s bare levels, and so the dipole, are those of its partly filled plane, and may be far from a real surface's.", "The 4f electrons of Tb are held in the core, as for a trivalent atom, by pslibrary's PAW files with an added f projector that was set by agreement with VASP.", "Only those faces of Ca₂SiO₄ that have small cells were tried, so it may have one of lower energy.", "Nothing tests whether the two crystals would react, or whether this interface could be grown. Other faces, endings or oxygen contents can give very different values."], "substrate": {"formula": "RbTbSe2", "space_group": "R-3m", "lattice_lengths_A": [4.215, 4.215, 23.7], "face": "(10-11)", "cells_in_the_ending": 2, "outer_planes_before_relaxing": "Rb, Se₂ at 0.8 Å, Tb₂ at 1.8 Å, Se₂ at 2.8 Å", "hse06_gap_eV": 2.54, "r2scan_rvv10_gap_without_spin_orbit_coupling_eV": 2.22, "spin_orbit_coupling_included": true, "bare_ionisation_energy_eV": 4.48, "bare_electron_affinity_eV": 1.94}, "film": {"formula": "Ca2SiO4", "space_group": "Pnma", "lattice_lengths_A": [11.174, 6.745, 5.072], "face": "(100)", "cells_in_the_ending": 1, "outer_planes_before_relaxing": "Ca, O₂ at 0.6 Å, SiO at 1.4 Å, O at 2.0 Å", "note": "The lattice lengths are the unstrained crystal's, and the bare levels the strained film's.", "hse06_gap_eV": 5.93, "r2scan_rvv10_gap_without_spin_orbit_coupling_eV": 4.7, "spin_orbit_coupling_included": false, "bare_ionisation_energy_eV": 5.3, "bare_electron_affinity_eV": -0.63}, "fit": "2 cells of Ca₂SiO₄(100) on 2 of RbTbSe₂(10-11), with [011] along [01-1-1], in 67.4 Å² and 152 atoms; the film is strained by +0.8% and −2.3% in the plane and +0.9% along its normal", "values": {"valence_offset_eV": -0.96, "conduction_offset_eV": 2.44, "work_of_separation_J_per_m2": 0.64, "shortest_distance_across_A": 2.72, "interface_dipole_eV": -0.13, "alignment": "straddling (type I), with the lower conduction edge in RbTbSe₂ and the higher valence edge in RbTbSe₂"}, "standard_errors": {}, "definitions": {"valence_offset_eV": "The film's valence edge less the substrate's.", "conduction_offset_eV": "The film's conduction edge less the substrate's.", "work_of_separation_J_per_m2": "The energy to part the interface into two relaxed slabs, with the film still strained.", "shortest_distance_across_A": "The shortest distance between an atom of the substrate and one of the film.", "interface_dipole_eV": "How far joining raises the film's levels against the substrate's, from where a common vacuum level puts them."}, "search": ["the learned potential PET-MAD, with D3's dispersion, relaxed 32 placings, and has a work of separation of 0.71 J/m² for this one", "RbTbSe₂(10-11) is made neutral by a partly filled outer plane, and ends, before relaxing and in 2 cells of its face, in Rb, Se₂ at 0.8 Å, Tb₂ at 1.8 Å, Se₂ at 2.8 Å", "Ca₂SiO₄ ends, before relaxing and in one cell of its face, in Ca, O₂ at 0.6 Å, SiO at 1.4 Å, O at 2.0 Å", "the potential has no spin, and was given Y in place of Tb"], "other_endings": [], "bonding": "shortest distance across 2.72 Å (O–Rb, the film's atom first); contacts within 1.17 times their covalent radii and 0.7 Å of both atoms' shortest: O–Rb 4.5 per nm² at 2.72–2.86 Å, Ca–Se 1.5 per nm² at 3.01 Å", "structure": {"cell_A": [[-2.108, 7.993, 0.0], [-8.43, 0.0, 0.0], [0.0, 0.0, 56.0]], "symbols": "Rb Se Se Tb Tb Se Se Rb Rb Se Se Tb Tb Se Se Rb Rb Se Se Tb Tb Se Se Rb Rb Se Se Tb Tb Se Se Rb Rb Se Se Tb Tb Se Se Rb Ca O O Si O O Ca Ca O O Si O O Ca Ca O O Si O O Ca Ca O O Si O O Ca Ca O O Si O O Ca Ca O O Si O O Ca Ca O O Si O O Ca Ca O O Si O O Ca Ca O O Si O O Ca Ca O O Si O O Ca Ca O O Si O O Ca Ca O O Si O O Ca Ca O O Si O O Ca Ca O O Si O O Ca Ca O O Si O O Ca Ca O O Si O O Ca", "substrate_atoms": 40, "positions_from_the_learned_potential_A": [[-4.24, 5.52, 7.49], [-2.13, 7.86, 8.5], [-6.29, 7.92, 8.47], [-6.34, 1.26, 9.65], [-2.09, 1.31, 9.69], [-4.23, 3.2, 10.38], [-8.42, 3.13, 10.44], [-2.05, 5.7, 11.15], [-6.38, 5.72, 11.13], [-6.31, 0.28, 12.23], [-2.12, 0.28, 12.24], [-4.22, 2.09, 13.1], [-8.43, 2.07, 13.1], [-2.11, 3.78, 14.06], [-6.32, 3.78, 14.06], [-8.43, 6.33, 14.9], [-4.22, 6.33, 14.9], [-4.22, 0.88, 15.74], [-8.43, 0.88, 15.74], [-2.11, 2.61, 16.7], [-6.32, 2.61, 16.7], [-8.43, 4.34, 17.67], [-4.22, 4.34, 17.67], [-6.32, 6.88, 18.51], [-2.11, 6.88, 18.51], [-2.11, 1.43, 19.35], [-6.32, 1.43, 19.35], [-8.44, 3.14, 20.27], [-4.21, 3.13, 20.3], [-6.31, 4.96, 21.13], [-2.12, 4.89, 21.22], [-4.16, 7.49, 22.29], [-8.46, 7.5, 22.21], [-8.39, 2.04, 22.96], [-4.25, 2.04, 23.02], [-6.38, 3.95, 23.64], [-2.05, 3.82, 23.8], [-4.16, 5.29, 24.91], [-8.45, 5.38, 24.79], [-6.2, 7.68, 26.01], [-6.05, 7.46, 48.51], [-1.83, 5.31, 48.12], [-3.98, 6.99, 48.1], [-3.27, 5.67, 47.42], [-4.28, 4.43, 47.26], [-6.83, 6.54, 46.75], [-1.1, 0.36, 46.32], [-9.08, 6.41, 46.34], [-2.84, 6.2, 45.89], [-3.28, 0.35, 45.31], [-6.4, 7.08, 45.22], [-7.84, 7.34, 44.5], [-5.77, 5.76, 44.49], [-3.56, 5.35, 43.89], [-2.51, 1.34, 43.2], [-1.57, 5.73, 42.54], [-3.63, 7.33, 42.55], [-2.19, 7.07, 41.81], [-4.35, 4.34, 41.79], [-7.13, 6.14, 41.16], [-4.86, 6.35, 40.72], [-2.23, 4.36, 40.72], [-2.6, 6.57, 40.28], [-3.26, 0.37, 39.66], [-7.52, 5.64, 39.63], [-8.15, 6.98, 38.9], [-6.08, 5.37, 38.89], [-5.1, 3.38, 38.24], [-6.15, 7.37, 37.56], [-1.87, 5.37, 36.91], [-3.93, 6.98, 36.91], [-3.31, 5.64, 36.17], [-4.31, 4.37, 36.15], [-6.81, 6.57, 35.52], [-1.17, 0.36, 35.08], [-9.07, 6.35, 35.09], [-2.91, 6.14, 34.65], [-3.3, 0.35, 34.02], [-6.41, 7.07, 34.0], [-7.85, 7.33, 33.26], [-5.78, 5.73, 33.26], [-3.56, 5.33, 32.6], [-2.48, 1.35, 31.91], [-1.57, 5.74, 31.32], [-3.61, 7.33, 31.31], [-2.17, 7.06, 30.57], [-4.33, 4.35, 30.48], [-7.08, 6.24, 30.0], [-4.87, 6.43, 29.55], [-2.14, 4.31, 29.51], [-2.61, 6.51, 29.05], [-3.26, 0.4, 28.51], [-7.53, 5.71, 28.5], [-8.24, 7.03, 27.81], [-6.09, 5.43, 27.77], [-4.87, 3.68, 27.32], [-9.21, 3.46, 48.51], [-4.99, 1.31, 48.12], [-7.14, 3.0, 48.1], [-6.43, 1.68, 47.42], [-7.44, 0.43, 47.26], [-1.56, 2.54, 46.75], [-6.37, 4.36, 46.32], [-3.81, 2.41, 46.34], [-6.0, 2.2, 45.89], [-8.55, 4.34, 45.31], [-1.13, 3.08, 45.22], [-2.57, 3.34, 44.5], [-0.51, 1.76, 44.49], [-6.72, 1.35, 43.89], [-7.78, 5.33, 43.2], [-4.73, 1.73, 42.54], [-6.8, 3.34, 42.55], [-5.36, 3.07, 41.81], [-7.51, 0.35, 41.79], [-1.86, 2.15, 41.16], [-8.02, 2.36, 40.72], [-5.39, 0.36, 40.72], [-5.76, 2.57, 40.28], [-8.53, 4.37, 39.66], [-2.25, 1.65, 39.63], [-2.88, 2.98, 38.9], [-0.81, 1.38, 38.89], [-10.37, 7.37, 38.24], [-9.31, 3.38, 37.56], [-5.03, 1.38, 36.91], [-7.09, 2.98, 36.91], [-6.47, 1.65, 36.17], [-7.47, 0.37, 36.15], [-1.54, 2.57, 35.52], [-6.44, 4.36, 35.08], [-3.8, 2.36, 35.09], [-6.07, 2.15, 34.65], [-8.56, 4.34, 34.02], [-1.14, 3.07, 34.0], [-2.58, 3.34, 33.26], [-0.51, 1.73, 33.26], [-6.73, 1.33, 32.6], [-7.79, 5.31, 31.93], [-4.71, 1.78, 31.31], [-6.79, 3.33, 31.27], [-5.35, 3.09, 30.56], [-7.5, 0.34, 30.53], [-1.75, 2.13, 29.87], [-7.99, 2.34, 29.34], [-5.34, 0.39, 29.54], [-5.72, 2.57, 29.02], [-8.49, 4.43, 28.63], [-2.19, 1.61, 28.35], [-2.86, 2.93, 27.64], [-0.79, 1.15, 27.62], [-10.32, 7.22, 27.12]], "relaxed_positions_A": [[-4.24, 5.52, 7.49], [-2.13, 7.86, 8.5], [-6.29, 7.92, 8.47], [-6.34, 1.26, 9.65], [-2.09, 1.31, 9.69], [-4.23, 3.2, 10.38], [-8.42, 3.13, 10.44], [-2.05, 5.7, 11.15], [-6.38, 5.72, 11.13], [-6.31, 0.28, 12.23], [-2.12, 0.28, 12.24], [-4.22, 2.09, 13.1], [-8.43, 2.07, 13.1], [-2.11, 3.78, 14.06], [-6.32, 3.78, 14.06], [-8.43, 6.33, 14.9], [-4.22, 6.33, 14.9], [-4.22, 0.88, 15.74], [-8.43, 0.88, 15.74], [-2.11, 2.61, 16.7], [-6.32, 2.61, 16.7], [-8.43, 4.34, 17.67], [-4.22, 4.34, 17.67], [-6.32, 6.88, 18.51], [-2.11, 6.88, 18.51], [-2.11, 1.43, 19.35], [-6.32, 1.43, 19.35], [-8.44, 3.14, 20.29], [-4.2, 3.13, 20.31], [-6.31, 4.97, 21.13], [-2.12, 4.9, 21.23], [-4.17, 7.5, 22.3], [-8.46, 7.5, 22.21], [-8.39, 2.04, 22.96], [-4.25, 2.04, 23.02], [-6.37, 3.96, 23.65], [-2.06, 3.82, 23.82], [-4.17, 5.31, 24.91], [-8.45, 5.41, 24.79], [-6.21, 7.69, 26.03], [-6.05, 7.46, 48.51], [-1.83, 5.31, 48.12], [-3.98, 7.0, 48.11], [-3.27, 5.68, 47.42], [-4.28, 4.43, 47.27], [-6.82, 6.54, 46.75], [-1.1, 0.36, 46.32], [-9.08, 6.42, 46.34], [-2.84, 6.2, 45.9], [-3.28, 0.35, 45.32], [-6.4, 7.08, 45.23], [-7.84, 7.34, 44.5], [-5.77, 5.76, 44.5], [-3.55, 5.35, 43.9], [-2.51, 1.34, 43.21], [-1.57, 5.73, 42.55], [-3.63, 7.34, 42.56], [-2.19, 7.07, 41.81], [-4.35, 4.35, 41.79], [-7.12, 6.15, 41.16], [-4.86, 6.36, 40.73], [-2.22, 4.36, 40.72], [-2.59, 6.57, 40.29], [-3.26, 0.38, 39.66], [-7.52, 5.65, 39.64], [-8.14, 6.98, 38.9], [-6.08, 5.38, 38.9], [-5.09, 3.38, 38.25], [-6.15, 7.38, 37.57], [-1.86, 5.38, 36.92], [-3.93, 6.98, 36.91], [-3.31, 5.65, 36.18], [-4.31, 4.37, 36.15], [-6.8, 6.57, 35.53], [-1.16, 0.36, 35.09], [-9.07, 6.36, 35.09], [-2.91, 6.15, 34.65], [-3.29, 0.35, 34.02], [-6.4, 7.07, 34.0], [-7.85, 7.34, 33.26], [-5.78, 5.74, 33.26], [-3.56, 5.34, 32.61], [-2.48, 1.35, 31.92], [-1.56, 5.74, 31.31], [-3.61, 7.34, 31.31], [-2.17, 7.06, 30.57], [-4.33, 4.35, 30.46], [-7.07, 6.23, 30.01], [-4.87, 6.43, 29.55], [-2.14, 4.31, 29.51], [-2.61, 6.51, 29.05], [-3.26, 0.41, 28.51], [-7.53, 5.7, 28.5], [-8.24, 7.03, 27.81], [-6.09, 5.43, 27.77], [-4.87, 3.68, 27.34], [-9.21, 3.47, 48.51], [-4.99, 1.32, 48.12], [-7.14, 3.0, 48.11], [-6.43, 1.68, 47.42], [-7.44, 0.44, 47.27], [-1.55, 2.55, 46.75], [-6.36, 4.36, 46.32], [-3.81, 2.42, 46.34], [-6.0, 2.2, 45.9], [-8.55, 4.35, 45.32], [-1.13, 3.09, 45.23], [-2.57, 3.35, 44.5], [-0.5, 1.76, 44.5], [-6.71, 1.35, 43.9], [-7.78, 5.34, 43.21], [-4.73, 1.74, 42.55], [-6.79, 3.34, 42.56], [-5.35, 3.07, 41.81], [-7.51, 0.35, 41.79], [-1.85, 2.15, 41.16], [-8.02, 2.36, 40.73], [-5.38, 0.36, 40.72], [-5.76, 2.57, 40.29], [-8.53, 4.37, 39.66], [-2.25, 1.65, 39.64], [-2.87, 2.98, 38.9], [-0.81, 1.38, 38.9], [-10.36, 7.38, 38.25], [-9.31, 3.38, 37.57], [-5.03, 1.38, 36.92], [-7.09, 2.99, 36.91], [-6.47, 1.65, 36.18], [-7.47, 0.38, 36.15], [-1.54, 2.57, 35.53], [-6.43, 4.36, 35.09], [-3.8, 2.36, 35.09], [-6.07, 2.15, 34.65], [-8.56, 4.35, 34.02], [-1.14, 3.07, 34.0], [-2.58, 3.34, 33.26], [-0.51, 1.74, 33.26], [-6.72, 1.34, 32.61], [-7.79, 5.32, 31.94], [-4.71, 1.78, 31.31], [-6.79, 3.33, 31.26], [-5.35, 3.09, 30.55], [-7.5, 0.34, 30.52], [-1.75, 2.14, 29.87], [-7.99, 2.35, 29.35], [-5.34, 0.38, 29.55], [-5.73, 2.56, 29.01], [-8.5, 4.43, 28.62], [-2.18, 1.61, 28.35], [-2.85, 2.92, 27.62], [-0.79, 1.14, 27.62], [-10.32, 7.21, 27.13]], "largest_force_eV_per_A": 0.061}, "run_times": ["structure search with the learned potential PET-MAD and D3 (152 atoms): 364 s on 16 vCPUs (AMD EPYC).", "r²SCAN+rVV10 potentials and edges of a bulk crystal in our DFT code, 2 runs (4 to 28 atoms): 6 to 15 s each on 16 vCPUs (AMD EPYC).", "HSE06 band edges of a bulk crystal in our DFT code (4 atoms): 34 s on 16 vCPUs (AMD EPYC).", "HSE06 band edges of a bulk crystal in our DFT code (28 atoms): 21 s on 60 vCPUs (AMD EPYC).", "r²SCAN+rVV10 relaxation of a slab in our DFT code, 3 runs (40 to 152 atoms): 37 to 254 s each on 16 vCPUs (AMD EPYC, Intel Xeon).", "r²SCAN+rVV10 single point of a slab in our DFT code, 3 runs (40 to 152 atoms): 49 to 368 s each on 16 vCPUs (AMD EPYC)."]}